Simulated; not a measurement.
{"series": "Paramagnetic pairs with an interstitial Cl in silicon, at the charge 0", "what_changes": "its partner (a small v is a vacancy)", "about": "These values are gathered from the members' own records, and the series may have further members that aren't given here. A pair of members is compared in the methods that have both. The methods disagree on it if two put it in opposite orders, each by more than any stated margin, and it's otherwise too close to tell if one is within that margin. Signs are counted likewise. A percentage is null where the mean size is within the margin. Agreement between methods doesn't show that they're right.", "quantities": [{"quantity": "the principal hyperfine coupling of ²⁹Si, for the shell and along the axis where it's largest in HSE06, in MHz", "methods_and_checks": ["These are calculated by DFT in VASP, in HSE06, a dielectric-dependent PBE0, r²SCAN and PBEsol, all at HSE06's static structure, with no spin–orbit coupling. Even in the hybrids, a small isotropic part can be off by tens of per cent or more for that reason, as each record's tests on radicals show. Each cell has one k-point. For the same spin density a coupling goes as 1/S. Against measured couplings, HSE06's median error in size was 7% for nuclei other than transition-metal guests' own, which passed our check, and 39% for those, which missed it: d³ and d⁵ ions were too small, and the d⁷ and d⁸ ions of Co, Ni and Cu too large."], "members": [{"member": "S_Si, S = 1/2", "note": "In PBEsol this coupling differs between the one k-point and a mesh by 14% of the larger.", "HSE06": -194.0, "DD-PBE0": -159.0, "r²SCAN": -230.0, "PBEsol": -126.0}, {"member": "Se_Si, S = 1/2", "note": "its one k-point may be rough; its spin is spread widely. In PBEsol this coupling differs between the one k-point and a mesh by 25% of the larger.", "HSE06": -22.1, "DD-PBE0": -22.7, "r²SCAN": -21.8, "PBEsol": -24.8}], "agreement": {"margin": 1.0, "all methods": {"on_each_member's_sign": {"agree": 2, "disagree": 0}, "on_each_pair's_order": {"agree": 1, "disagree": 0}}, "DD-PBE0 against HSE06": {"on_each_member's_sign": {"agree": 2, "disagree": 0}, "on_each_pair's_order": {"agree": 1, "disagree": 0}, "mean_difference": 17.2, "mean_absolute_difference_as_percent_of_the_mean_size": 16.5, "mean_absolute_difference_in_changes_between_members_as_percent_of_their_mean_size": 20.7}, "r²SCAN against HSE06": {"on_each_member's_sign": {"agree": 2, "disagree": 0}, "on_each_pair's_order": {"agree": 1, "disagree": 0}, "mean_difference": -17.9, "mean_absolute_difference_as_percent_of_the_mean_size": 16.8, "mean_absolute_difference_in_changes_between_members_as_percent_of_their_mean_size": 21.1}, "PBEsol against HSE06": {"on_each_member's_sign": {"agree": 2, "disagree": 0}, "on_each_pair's_order": {"agree": 1, "disagree": 0}, "mean_difference": 32.6, "mean_absolute_difference_as_percent_of_the_mean_size": 32.7, "mean_absolute_difference_in_changes_between_members_as_percent_of_their_mean_size": 41.1}}}]}